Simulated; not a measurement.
{"series": "Ordered monolayers: R = benzyl; bare rutile TiO₂(110); 2.61 molecules per nm²", "what_changes": "the head", "about": "These values are gathered from the members' own records, and the series may have further members that aren't given here. A pair of members is compared in the methods that have both. The methods disagree on it if two put it in opposite orders, each by more than any stated margin, and it's otherwise too close to tell if one is within that margin. Signs are counted likewise. A percentage is null where the mean size is within the margin. Agreement between methods doesn't show that they're right.", "quantities": [{"quantity": "the energy of the equation, per molecule, in eV", "methods_and_checks": ["Plane-wave PAW DFT in VASP 6.6.1, at 0 K with no vibrations. rev-vdW-DF2 relaxed the structures, and r²SCAN+rVV10, optB88-vdW and BEEF-vdW are single points on those. These calculations missed our marks against measured monolayers, as their changes of work function are off by 69 to 87%, mostly too negative, and their energies are unchecked. A second, harder search of 55 random layers found a packing over 0.1 eV lower for 3 of them, by up to 0.3 eV (16%). It moved their changes of work function, which depend strongly on the packing, by about 0.14 eV (12%) on average, and by up to 1.6 eV."], "members": [{"member": "R–COOH → RCOO* + H*", "rev-vdW-DF2": -2.19, "r²SCAN+rVV10": -2.47, "optB88-vdW": -2.47, "BEEF-vdW": -1.61}, {"member": "R–PO(OH)₂ → RPO₃H* + H*", "rev-vdW-DF2": -2.85, "r²SCAN+rVV10": -3.16, "optB88-vdW": -3.13, "BEEF-vdW": -2.17}, {"member": "R–SH → RS* + H*", "rev-vdW-DF2": -1.14, "r²SCAN+rVV10": -1.29, "optB88-vdW": -1.35}]}, {"quantity": "the change of work function, in eV", "methods_and_checks": ["Plane-wave PAW DFT in VASP 6.6.1, at 0 K with no vibrations. rev-vdW-DF2 relaxed the structures, and r²SCAN+rVV10, optB88-vdW and BEEF-vdW are single points on those. These calculations missed our marks against measured monolayers, as their changes of work function are off by 69 to 87%, mostly too negative, and their energies are unchecked. A second, harder search of 55 random layers found a packing over 0.1 eV lower for 3 of them, by up to 0.3 eV (16%). It moved their changes of work function, which depend strongly on the packing, by about 0.14 eV (12%) on average, and by up to 1.6 eV."], "members": [{"member": "R–COOH → RCOO* + H*", "rev-vdW-DF2": -1.76, "r²SCAN+rVV10": -1.79, "optB88-vdW": -1.76, "BEEF-vdW": -1.67}, {"member": "R–PO(OH)₂ → RPO₃H* + H*", "rev-vdW-DF2": -1.23, "r²SCAN+rVV10": -1.23, "optB88-vdW": -1.23, "BEEF-vdW": -1.16}, {"member": "R–SH → RS* + H*", "rev-vdW-DF2": -0.58, "r²SCAN+rVV10": -0.52, "optB88-vdW": -0.58, "BEEF-vdW": -0.51}], "agreement": {"margin": 0.3, "all methods": {"on_each_member's_sign": {"agree": 3, "disagree": 0}, "on_each_pair's_order": {"agree": 3, "disagree": 0}}, "r²SCAN+rVV10 against rev-vdW-DF2": {"on_each_member's_sign": {"agree": 3, "disagree": 0}, "on_each_pair's_order": {"agree": 3, "disagree": 0}, "mean_difference": 0.01, "mean_absolute_difference_as_percent_of_the_mean_size": 2.5, "mean_absolute_difference_in_changes_between_members_as_percent_of_their_mean_size": 7.6}, "optB88-vdW against rev-vdW-DF2": {"on_each_member's_sign": {"agree": 3, "disagree": 0}, "on_each_pair's_order": {"agree": 3, "disagree": 0}, "mean_difference": 0.0, "mean_absolute_difference_as_percent_of_the_mean_size": 0.0, "mean_absolute_difference_in_changes_between_members_as_percent_of_their_mean_size": 0.0}, "BEEF-vdW against rev-vdW-DF2": {"on_each_member's_sign": {"agree": 3, "disagree": 0}, "on_each_pair's_order": {"agree": 3, "disagree": 0}, "mean_difference": 0.0767, "mean_absolute_difference_as_percent_of_the_mean_size": 6.4, "mean_absolute_difference_in_changes_between_members_as_percent_of_their_mean_size": 1.7}}}]}